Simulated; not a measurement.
{"reaction": "TaCl3I2 + HI → TaCl2I3 + HCl", "what": "Protolysis in the gas: the I of HI takes the place of Cl on Ta, and that leaves with its H.", "about": "One reaction of two uncharged molecules in the gas. The first is a precursor for atomic layer or chemical vapour deposition, a fragment of one or the product of its earlier exchanges, and the other a co-reactant, etchant, by-product or radical that it may meet. Such reactions run where doses overlap, and are only analogues of those on a surface. The reaction was listed by rule, so the same pair may react faster in another way, and its molecules may never have been made. Each is taken as a monomer, though some, such as BH3 and many of Al's, dimerise. Formulas show which atoms are joined, and no multiple bonds.", "method": {"program": "PySCF 2.15.1, in Gaussian basis sets with density fitting. Elements beyond Kr have scalar-relativistic core potentials, and lighter ones no relativity.", "search": "The learned potential OrbMol-v2 searched each molecule's shapes, conformers and spins. It sought the path from random guesses with the bonds half made, and by drawing the free molecules together, and followed each saddle down on both sides. Isomers of one complex are taken to interconvert freely.", "structures": "The lowest few forms of each molecule and the lowest path's saddles were relaxed in ωB97X-D3(BJ), in def2-TZVP with def2-SVP on C and H. So were that path's intermediates, and the reactants' complex and the deepest one where the potential binds them by over 34 kJ/mol, in one whole spin. That functional also gave the harmonic vibrations (by finite differences), the dipoles, the Mayer bond orders and the Hirshfeld charges, whose free atoms are spherical, spin-restricted Hartree–Fock ones.", "energies": "Single points on those structures in def2-TZVPD, with no counterpoise correction. ωB97M-V is the main method, and each molecule has the spin that is lowest in it. Open shells are unrestricted, and so is a singlet saddle, pair's complex or molecule with a partly filled d shell, where ωB97X-D3(BJ) finds that lower. Those states were tested for stability only in that functional, from which the others start. The d⁰ molecules of Cr, Ru and Os were tested too, unless a doubt says otherwise, but are taken as open shells only where all four functionals prefer that by 8 kJ/mol or more, since exact exchange favours it. Other singlet molecules are restricted and untested. r²SCAN has no exact exchange, and usually puts barriers too low. Spin–orbit coupling is left out, but for the levels of free O, OH and halogen atoms, which are from separate first-order PBE0 runs in our DFT code.", "CCSD(T)": "On restricted Hartree–Fock orbitals with a frozen core, in def2-TZVPP, plus MP2's change on going to def2-QZVPP. It isn't extrapolated to a complete basis. Transition metals' outer s and p shells, and the d shells of Ga to Br and In to I, are correlated in these valence bases with no counterpoise correction, which overbinds their saddles and complexes (by up to 26 kJ/mol, or 39%, in a few tests in MP2).", "thermal_terms": "Ideal gases at 1 bar, of rigid rotors with unscaled harmonic vibrations, each in one conformer. The entropy of modes under about 100 cm⁻¹ is damped by Grimme's formula. All the methods share these terms.", "rates": "Transition-state theory from the free reactants over each saddle, with Eckart's tunnelling. That is in series with their meeting, as hard spheres 5 Å across, and with the products' parting, by detailed balance with such a meeting (or for a single product, with its falling apart at kT/h). They're forward rates, in the limit of high pressure, with any complex in a steady state. An error of 10 kJ/mol changes one eightfold at 300 °C. The shared entropies' error can be tenfold too, and isn't in the spread."}, "known_errors": ["Against measurements on small molecules, ωB97M-V missed three of our five marks. Its reaction enthalpies are off by 7 kJ/mol on average (8%) in 27 cases with no transition metal, which passed, and by 20 (24%) in 14 with one, which missed. Its 16 rates of abstraction are off threefold on average, which passed. Its 12 other rates are off twentyfold, and their changes between like cases by 106%, which missed. The worst are its only two of transition metals: Ti(NMe2)4 with NH3 is ten million times too slow, for no known reason, and Fe(CO)4 with H2, which changes spin, 20,000 times too fast. Its 20 activation energies are off by 7 kJ/mol (42%), which missed. In that order CCSD(T), which lacks that Ti case, is off by 6%, 16%, elevenfold, eightfold and 21%. Four more cases have no calculated rate. Nearly all the rates are of silanes and germanes, and none is of Mo, W, Ru, Rh or Ir, nor of an exchange between centres, a silylation, an addition to an oxo or a transfer of O.", "In 47 random cases with a rate, most of them small, a separate search from other random starts gave one over ten times higher in 1 (2%), by 300,000 times, and over ten times lower in 2.", "DFT refines only the potential's lowest saddle for a stage, unless that fails. "], "molecules": {"TaCl3I2": {"spin": "singlet", "reacting_bonds": ["Ta–Cl 2.27 Å, order 1.21"], "charges_e": ["Ta +0.48"], "dipole_D": 0.59, "symmetry_number": 2}, "HI": {"spin": "singlet", "reacting_bonds": ["H–I 1.61 Å, order 0.99"], "dipole_D": 0.51, "symmetry_number": 1}, "TaCl2I3": {"spin": "singlet", "reacting_bonds": ["Ta–I 2.61 Å, order 1.25"], "charges_e": ["Ta +0.42"], "dipole_D": 0.02, "symmetry_number": 6}, "HCl": {"spin": "singlet", "reacting_bonds": ["H–Cl 1.28 Å, order 0.99"], "dipole_D": 1.26, "symmetry_number": 1}}, "reaction_enthalpy_at_298_K_kJ_mol": {"ωB97M-V": 16.0, "PW6B95-D3(BJ)": 8.5, "PBE0-D3(BJ)": 8.8, "r²SCAN-D4": 15.4, "CCSD(T)": 5.8, "range": "10.2 kJ/mol, 94% of their mean size", "signs": "agree"}, "of_which_zero_point_kJ_mol": 1.9, "reaction_entropy_at_298_K_J_mol_K": -12.8, "ωB97M-V_reaction_free_energy_at_1_bar_kJ_mol": {"100 °C": 21.0, "200 °C": 22.5, "300 °C": 24.0, "400 °C": 25.6}, "paths": [{"whole_spin": "singlet", "tries": 192, "path": "The lowest found. A lower one may exist.", "stages": [{"saddle_between": "the reactants' complex and the products' complex, by descents in DFT", "imaginary_mode_cm-1": "621i", "enthalpy_over_the_free_reactants_at_298_K_kJ_mol": {"ωB97M-V": 35.0, "PW6B95-D3(BJ)": 20.1, "PBE0-D3(BJ)": 14.3, "r²SCAN-D4": 18.5, "CCSD(T)": 20.7, "range": "20.7 kJ/mol, 95% of their mean size", "signs": "agree"}, "of_which_zero_point_kJ_mol": -2.8, "entropy_at_298_K_J_mol_K": -154.8, "parting": ["Ta–Cl 2.53 Å, order 0.66", "H–I 1.82 Å, order 0.56"], "forming": ["Ta–I 2.92 Å, order 0.60", "H–Cl 1.63 Å, order 0.36"], "charge_on_the_first_reactants_atoms_e": -0.05, "structure_Å": "Ta 0.00 0.00 0.00; Cl 0.66 -1.98 -0.98; Cl -0.22 2.17 0.73; Cl 2.46 0.30 0.53; I -2.32 0.00 -1.18; I -0.51 -1.06 2.31; I 1.17 1.23 -2.38; H 2.27 0.88 -0.98"}]}], "rates": {"°C": [100, 200, 300, 400], "log10_rate_constant_cm3_per_molecule_and_s": {"ωB97M-V": [-19.3, -18.2, -17.4, -16.8], "PW6B95-D3(BJ)": [-17.2, -16.5, -16.0, -15.6], "PBE0-D3(BJ)": [-16.4, -15.9, -15.5, -15.2], "r²SCAN-D4": [-17.0, -16.3, -15.9, -15.5], "CCSD(T)": [-17.3, -16.6, -16.1, -15.7], "range": [2.9, 2.3, 1.9, 1.6]}, "ωB97M-V_log10_chance_per_collision": [-9.7, -8.6, -7.8, -7.3], "ωB97M-V_limited_at_300_°C_by": "a saddle", "ωB97M-V_tunnelling_factor_at_the_highest_saddle": [1.3, 1.2, 1.1, 1.1]}, "run_times": ["search over shapes, conformers and spins, with the learned potential OrbMol-v2, 4 runs (2 to 6 atoms): 7 to 17 s each on 4 vCPUs (AMD EPYC, Intel Xeon).", "ωB97X-D3(BJ) relaxations and vibrations, and single points in four functionals, in PySCF, 2 runs (6 atoms): 1,387 to 1,823 s each on 8 vCPUs (AMD EPYC, Intel Xeon).", "ωB97X-D3(BJ) relaxations and vibrations, and single points in four functionals, in PySCF, 2 runs (2 atoms): 8 to 11 s each on 4 vCPUs (AMD EPYC).", "search for a reaction's path, with the learned potential OrbMol-v2, 2 runs (8 atoms): 138 to 154 s each on 16 vCPUs (AMD EPYC, Intel Xeon).", "ωB97X-D3(BJ) saddle search and vibrations, and single points in four functionals, in PySCF (8 atoms): 3,986 s on 16 vCPUs (AMD EPYC).", "CCSD(T) in a triple-zeta basis, and MP2 in that and a quadruple-zeta one, in PySCF (8 atoms): 4,924 s on 32 vCPUs (AMD EPYC).", "CCSD(T) in a triple-zeta basis, and MP2 in that and a quadruple-zeta one, in PySCF, 2 runs (6 atoms): 1,563 to 2,130 s each on 16 vCPUs (AMD EPYC).", "CCSD(T) in a triple-zeta basis, and MP2 in that and a quadruple-zeta one, in PySCF, 2 runs (2 atoms): 4 to 5 s each on 4 vCPUs (AMD EPYC)."]}